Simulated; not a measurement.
{"series": "Ordered monolayers: R = 1H,1H,2H,2H-perfluorodecyl; Si(111), with one OH on each top Si atom; 2.61 molecules per nm²", "what_changes": "the head", "about": "These values are gathered from the members' own records, and the series may have further members that aren't given here. A pair of members is compared in the methods that have both. The methods disagree on it if two put it in opposite orders, each by more than any stated margin, and it's otherwise too close to tell if one is within that margin. Signs are counted likewise. A percentage is null where the mean size is within the margin. Agreement between methods doesn't show that they're right.", "quantities": [{"quantity": "the energy of the equation, per molecule, in eV", "methods_and_checks": ["Plane-wave PAW DFT in VASP 6.6.1, at 0 K with no vibrations. rev-vdW-DF2 relaxed the structures, and r²SCAN+rVV10, optB88-vdW and BEEF-vdW are single points on those. These calculations missed our marks against measured monolayers, as their changes of work function are off by 69 to 87%, mostly too negative, and their energies are unchecked. A second, harder search of 55 random layers found a packing over 0.1 eV lower for 3 of them, by up to 0.3 eV (16%). It moved their changes of work function, which depend strongly on the packing, by about 0.14 eV (12%) on average, and by up to 1.6 eV."], "members": [{"member": "O–H* + R–Si(OH)₃ → O–Si(OH)₂R* + H₂O", "rev-vdW-DF2": -1.65, "r²SCAN+rVV10": -1.76, "optB88-vdW": -2.18, "BEEF-vdW": -1.5}, {"member": "O–H* + R–SiMe₂(NMe₂) → O–SiMe₂R* + HNMe₂", "rev-vdW-DF2": -1.37, "r²SCAN+rVV10": -1.49, "optB88-vdW": -1.86, "BEEF-vdW": -1.4}], "agreement": {"margin": 0.1, "all methods": {"on_each_member's_sign": {"agree": 2, "disagree": 0}, "on_each_pair's_order": {"agree": 0, "disagree": 0, "too_close_to_tell": 1}}, "r²SCAN+rVV10 against rev-vdW-DF2": {"on_each_member's_sign": {"agree": 2, "disagree": 0}, "on_each_pair's_order": {"agree": 1, "disagree": 0}, "mean_difference": -0.115, "mean_absolute_difference_as_percent_of_the_mean_size": 7.6, "mean_absolute_difference_in_changes_between_members_as_percent_of_their_mean_size": 3.6}, "optB88-vdW against rev-vdW-DF2": {"on_each_member's_sign": {"agree": 2, "disagree": 0}, "on_each_pair's_order": {"agree": 1, "disagree": 0}, "mean_difference": -0.51, "mean_absolute_difference_as_percent_of_the_mean_size": 33.8, "mean_absolute_difference_in_changes_between_members_as_percent_of_their_mean_size": 14.3}, "BEEF-vdW against rev-vdW-DF2": {"on_each_member's_sign": {"agree": 2, "disagree": 0}, "on_each_pair's_order": {"agree": 0, "disagree": 0, "too_close_to_tell": 1}, "mean_difference": 0.06, "mean_absolute_difference_as_percent_of_the_mean_size": 6.0, "mean_absolute_difference_in_changes_between_members_as_percent_of_their_mean_size": 64.3}}}, {"quantity": "the change of work function, in eV", "methods_and_checks": ["Plane-wave PAW DFT in VASP 6.6.1, at 0 K with no vibrations. rev-vdW-DF2 relaxed the structures, and r²SCAN+rVV10, optB88-vdW and BEEF-vdW are single points on those. These calculations missed our marks against measured monolayers, as their changes of work function are off by 69 to 87%, mostly too negative, and their energies are unchecked. A second, harder search of 55 random layers found a packing over 0.1 eV lower for 3 of them, by up to 0.3 eV (16%). It moved their changes of work function, which depend strongly on the packing, by about 0.14 eV (12%) on average, and by up to 1.6 eV."], "members": [{"member": "O–H* + R–Si(OH)₃ → O–Si(OH)₂R* + H₂O", "rev-vdW-DF2": 0.38, "r²SCAN+rVV10": 0.42, "optB88-vdW": 0.38, "BEEF-vdW": 0.38}, {"member": "O–H* + R–SiMe₂(NMe₂) → O–SiMe₂R* + HNMe₂", "rev-vdW-DF2": 0.85, "r²SCAN+rVV10": 0.89, "optB88-vdW": 0.85, "BEEF-vdW": 0.83}], "agreement": {"margin": 0.3, "all methods": {"on_each_member's_sign": {"agree": 2, "disagree": 0}, "on_each_pair's_order": {"agree": 1, "disagree": 0}}, "r²SCAN+rVV10 against rev-vdW-DF2": {"on_each_member's_sign": {"agree": 2, "disagree": 0}, "on_each_pair's_order": {"agree": 1, "disagree": 0}, "mean_difference": 0.04, "mean_absolute_difference_as_percent_of_the_mean_size": 6.5, "mean_absolute_difference_in_changes_between_members_as_percent_of_their_mean_size": 0.0}, "optB88-vdW against rev-vdW-DF2": {"on_each_member's_sign": {"agree": 2, "disagree": 0}, "on_each_pair's_order": {"agree": 1, "disagree": 0}, "mean_difference": 0.0, "mean_absolute_difference_as_percent_of_the_mean_size": 0.0, "mean_absolute_difference_in_changes_between_members_as_percent_of_their_mean_size": 0.0}, "BEEF-vdW against rev-vdW-DF2": {"on_each_member's_sign": {"agree": 2, "disagree": 0}, "on_each_pair's_order": {"agree": 1, "disagree": 0}, "mean_difference": -0.01, "mean_absolute_difference_as_percent_of_the_mean_size": 1.6, "mean_absolute_difference_in_changes_between_members_as_percent_of_their_mean_size": 4.3}}}]}